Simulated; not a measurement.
{"film": "amorphous In–Ga–Zn oxide (In:Ga:Zn = 4:2:3)", "defect": "an added O₂ molecule", "series": "O₂ molecules in amorphous In–Ga–Zn oxide (In:Ga:Zn = 4:2:3), from site to site", "method": "Plane-wave PAW DFT in our DFT code, at the one k-point (¼, ¼, ¼) and at the film's own fixed lattice. r²SCAN found the structures, with the middle of a smooth cutoff at 330 eV in the searches and then at 540 eV. HSE06, DD-PBE0 and HISS are single points at those structures, at 510 eV. DD-PBE0 has 1/ε∞ = 0.267 of exact exchange, by the film's calculated ε∞, and HISS is a double range-separated hybrid. An even number of electrons was relaxed without spin, and then tested for a lower magnetic state in r²SCAN, but not in the hybrids. \"HSE06, relaxed\" is no single point, but has each structure converged again in HSE06. At each charge DFT relaxed starting structures about the site. Where a first round of those gave a form of the wanted sort, with an even number of electrons, a learned potential proposed more. The lowest form of that sort was taken, which needn't be the lowest in the cell. Where hops were searched, it then settled, step by step, into any lower minimum that it reaches with its charge kept, either over less than 0.2 eV or, if that minimum is no hop away, by a way no higher than its lowest hop. The film wasn't annealed about it. The two added O stay bonded: as a molecule at 0, a superoxide at −1 and a peroxide at −2. Unlike other even forms, the molecule was relaxed with spin, as a triplet, and has to keep at least 1.4 of its spin of 2 on its own atoms. Two separate added O may lie lower, and so may the charge −4, as two oxide ions. The first starts lay within about 3.5 Å of the chosen O, and were followed wherever they relaxed to. No dispersion correction was added, which would lower a molecule's energy in the film. Its turning and rattling are treated as harmonic vibrations, which is crude in a wide void. A hop moves the defect by over 1.5 Å, or changes which anions are bonded to each other. It keeps its charge all the way, and in r²SCAN has a barrier back of at least 0.15 eV. Ways on which the charge leaves for a band weren't aimed at, and don't count. A hop may only cross the void that it's in, and leaving that can take several times as much, so the lowest doesn't show how mobile it is. It starts beside its cell's widest void, so the barriers to leaving that are probably higher than those between narrower places. Only the triplet's moves to other voids were aimed at, and at most sites only to those in which the molecule has at least 1.6 of its spin. That shuts out narrow voids, and any where it shares its spin with the film's O. A way counts if it keeps 1.4 at every minimum, though it may have less at a saddle. Splitting, or bonding to the film's O as a singlet, may be easier. A hop's barrier is r²SCAN's highest saddle over the start, with no zero-point energy or correction for images. Where it has several, those within 0.1 eV of that one were tested too, and some lower ones, as where its prefactor is large. Its rate adds the waiting time over any of them that lengthens the wait by a quarter or more in some method. An untested one may still be the slowest. A rate is along that one way, and counts no time in any minimum but the start. A hop's end may fall further. A single hop may be undone, so these aren't the activation energies of diffusion. Climbing-image nudged elastic bands (NEBs) ran towards the likeliest neighbouring minima. A saddle was sought at each hump, and any that converged was relaxed down both sides, until saddles, or NEBs with no hump, joined the two ends, or a few rounds had run. The lowest hops found are given, with each sort of end in turn. Rates are from harmonic transition-state theory with quantum modes and no thermal expansion, times Skodje and Truhlar's tunnelling factor for a parabolic barrier. A prefactor is one saddle's rate divided by exp(−barrier/kT), so it includes the zero-point energy, which the barrier leaves out. Every method's rate has r²SCAN's prefactor, in which any other mode within 15 cm⁻¹ of zero counts as 15. The modes are the whole cell's, at the lower cutoff. Structures and charges are r²SCAN's. A way that was still unjoined after a few rounds of NEBs was dropped, unless those put it under every joined hop, in which case more were run. In, Ga and Zn count as bonded to O, F or N within 2.65, 2.35 and 2.5 Å, and to Cl within 0.35 more. Two anions are bonded within 2.1 Å, or 2.3 with Cl. A metal's count of O leaves out an added O₂. Its bond to O is broken or made if it passes that length by 0.15 Å on both sides.", "film's_making": "The film is modelled by 6 cubic, periodic and stoichiometric cells of 168 atoms, with no surface and no hydrogen of their own. A learned potential cooled each from a melt, at 10 K/ps from 1,900 to 700 K, at no pressure. 2 more of this film's cells were dropped for beginning to crystallise. r²SCAN relaxed the cells to zero pressure, though a cube keeps a shear stress of about 1 GPa, and aged them: it put a vacancy (neutral, and +2) or a proton at each O, or a hydride beside each metal atom, relaxed, undid that and relaxed again, and kept any form that was over 0.04 eV lower with no O–O or metal–metal bond. A wider search can still find lower ones. A sputtered or ALD film isn't made so, and its structure may differ.", "known_errors": "At 14 sites of seven such defects in two compositions, r²SCAN's search was repeated with about twice the starts and paths. Two, of F and Cl in an O's place, found lower starts and hadn't ended. Of the others' 14 lowest barriers, eight stayed within 0.05 eV, and six fell, by 3 to 23%, so a lower hop is often missed. Converged again in cells four times as large, in r²SCAN at the lower cutoff, 13 barriers moved by 0.06 eV (root mean square; 4% of their mean), and one of them by about 20%. Another, which moves 26 atoms, didn't converge there. At the same structures, 94 r²SCAN barriers, none of them O₂'s, differed in VASP by 0.05 eV (root mean square; 4% of their mean), and the oxide ion's by 9%. Against the RPA at the same structures, 131 barriers of F, Cl, N₂ and the oxide ion differed by 8% in r²SCAN, 4% in HSE06, 5% in DD-PBE0 and 14% in HISS (root mean squares, over their mean of 1.3 eV). These defects' prefactors weren't tested, and nor was the harmonic approximation.", "lab_check": "We know of no measured barrier or rate that is surely this defect's, so these values are unchecked.", "cell": {"atoms": "In32 Ga16 Zn24 O96", "side_Å": 12.96, "film's_density_g/cm³": 6.04}, "site": "cell 4, site 94, an O that was chosen beside its cell's widest void", "charges": [{"charge": "0", "start": {"it_is": "a triplet O₂ molecule", "bonds": ["O–O at 1.217 Å"], "its_anions": [{"atom": "O", "its_metals_(and_how_many_O_each_has)": "none", "Bader_charge_e": 0.0, "spin": 0.98}, {"atom": "O", "its_metals_(and_how_many_O_each_has)": "none", "Bader_charge_e": -0.12, "spin": 0.85}]}, "other_charges'_lowest_forms,_with_electrons_at_the_conduction_edge": {"−1": {"away_Å": 0.6, "over_this_start,_with_that_move_but_no_barrier_eV": {"r²SCAN": -0.77, "HSE06": -1.03, "DD-PBE0": -1.41, "HISS": -1.64, "HSE06, relaxed": -1.04}}, "−2": {"away_Å": 1.0, "over_this_start,_with_that_move_but_no_barrier_eV": {"r²SCAN": -1.08, "HSE06": -1.5, "DD-PBE0": -2.25, "HISS": -2.56, "HSE06, relaxed": -1.56}}}, "search": "12 relaxations at neighbouring places, 9 NEBs and 9 saddles, some of which may be the same", "hops": "None with a converged saddle, and its charge and spin kept all the way, was found within about 3.5 eV, which doesn't show that there is none.", "notes": ["r²SCAN's search found a way at about 2.15 eV on which its charge or spin doesn't stay in place, and which isn't counted.", "In r²SCAN, HSE06, DD-PBE0, HISS and relaxed HSE06, another charge's lowest form lies under this one, so it may sooner change its charge in a film that has free electrons. Doing so in place may take more."]}], "note_on_the_runs": "A run of rough relaxations has up to four, with the time of all and the steps of the longest.", "run_times": ["rough r²SCAN relaxations of a search, in our DFT code, 3 runs (170 atoms): 1,010 to 2,075 s each on 8 vCPUs (AMD EPYC, Intel Xeon).", "rough r²SCAN bands, with their saddles and descents, in our DFT code, 9 runs (170 atoms): 1,865 to 17,355 s each on 8 vCPUs (AMD EPYC, Intel Xeon)."]}